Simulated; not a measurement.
{"material": "amorphous Ta₄₀Si₃₆Sc₂₄ oxide", "family": "silicate, aluminate and oxynitride glasses", "design": {"Al": 0, "Mg": 0, "Sr": 0, "La": 0, "Y": 0, "Sc": 24, "Ta": 40, "Ti": 0, "nitrogen": 0}, "nominal_atomic_percent": {"Ta": 12.99, "Si": 11.69, "Sc": 7.79, "O": 67.53}, "method": "One small cell of this glass, which a learned potential quenched from the melt. r²SCAN in the DFT code relaxed the atoms without spin, in a cell whose volume the potential had set, and HSE06 was run on the result. A gap lies between a cell's highest filled and lowest empty levels at Γ, so tail and defect states count. The formation energy is from the elements' crystals and O₂ and N₂ molecules, with no correction. The quench is many orders of magnitude faster than any real melt's, and the glass has no hydrogen or pores, so a deposited film may be denser or lighter. This composition may crystallise or unmix when it is really melted.", "check_against_measurements": "None of these values has been checked against measurements.", "atoms_in_the_cell": {"O": 52, "Sc": 6, "Si": 9, "Ta": 10}, "shows_crystalline_order": false, "formation_energy_ev_per_atom": -3.086, "r2scan_gap_ev": 3.972, "hse06_gap_ev": 5.079, "relaxation": {"converged": true, "steps": 9, "energy_change_ev": -0.355, "largest_force_left_ev_per_angstrom": 0.045}, "structure_from_the_learned_potential": {"cubic_cell_side_angstrom": 10.334, "positions_angstrom": {"O": [[2.115, 1.226, 4.69], [8.245, 6.312, 9.641], [0.541, 6.994, 10.195], [5.79, 8.583, 3.699], [1.845, 1.232, 1.954], [5.606, 5.416, 0.927], [10.001, 0.848, 0.786], [5.666, 5.019, 5.602], [7.323, 6.223, 2.963], [3.255, 9.032, 4.515], [0.824, 2.276, 8.366], [10.166, 4.534, 9.406], [4.002, 8.25, 2.016], [9.953, 0.696, 3.501], [7.224, 2.903, 5.163], [2.0, 4.634, 7.907], [8.252, 7.973, 5.061], [7.329, 9.006, 7.426], [0.905, 6.941, 7.265], [9.377, 1.744, 6.154], [5.212, 7.964, 6.274], [6.57, 7.955, 0.782], [3.774, 1.031, 9.352], [4.968, 9.03, 8.715], [8.394, 5.29, 5.364], [0.699, 8.76, 5.3], [9.092, 3.393, 3.429], [0.885, 9.09, 2.167], [4.542, 2.847, 4.525], [3.405, 6.966, 8.025], [7.098, 10.242, 10.078], [6.083, 6.821, 8.56], [5.614, 0.949, 7.409], [0.606, 10.275, 7.409], [9.139, 8.752, 9.322], [4.486, 5.911, 3.28], [7.291, 0.377, 5.106], [2.895, 5.968, 0.771], [4.35, 0.481, 2.985], [0.09, 6.194, 3.885], [3.252, 10.051, 7.104], [2.152, 3.348, 10.189], [4.741, 4.201, 9.202], [9.465, 5.361, 1.436], [7.695, 1.366, 2.243], [2.85, 5.717, 5.771], [7.215, 3.907, 7.46], [7.429, 3.011, 10.235], [8.752, 1.3, 8.545], [2.487, 3.871, 3.675], [4.037, 2.982, 1.705], [1.914, 9.368, 9.967]], "Sc": [[9.977, 7.093, 5.558], [7.313, 1.787, 6.983], [0.631, 8.519, 8.721], [2.073, 7.914, 1.063], [2.05, 1.097, 10.151], [6.682, 4.789, 9.317]], "Si": [[1.171, 3.776, 8.969], [10.059, 1.306, 7.556], [7.136, 4.393, 5.886], [4.426, 0.184, 8.168], [4.311, 9.234, 3.3], [9.699, 5.874, 10.25], [4.877, 7.634, 7.829], [0.472, 0.297, 2.165], [2.289, 6.069, 7.242]], "Ta": [[6.809, 8.902, 5.585], [8.11, 1.349, 0.299], [8.978, 5.268, 3.26], [3.988, 4.733, 4.6], [5.771, 6.914, 2.133], [8.389, 1.68, 3.981], [3.858, 4.423, 0.463], [7.34, 8.377, 9.342], [3.259, 2.108, 3.278], [2.024, 9.966, 5.648]]}}, "structure_relaxed_by_dft": {"cubic_cell_side_angstrom": 10.334, "positions_angstrom": {"O": [[2.212, 1.222, 4.709], [8.265, 6.346, 9.622], [0.537, 7.018, 10.209], [5.821, 8.592, 3.766], [1.863, 1.237, 1.89], [5.644, 5.372, 0.907], [9.949, 0.852, 0.789], [5.551, 4.94, 5.64], [7.252, 6.251, 2.971], [3.291, 9.014, 4.567], [0.823, 2.312, 8.392], [10.145, 4.538, 9.513], [4.018, 8.226, 2.076], [9.987, 0.783, 3.457], [7.175, 2.822, 5.154], [1.904, 4.719, 7.925], [8.251, 7.873, 5.058], [7.417, 8.906, 7.431], [0.942, 7.093, 7.236], [9.404, 1.785, 6.211], [5.274, 7.924, 6.281], [6.542, 7.906, 0.771], [3.882, 1.007, 9.392], [5.012, 8.96, 8.725], [8.231, 5.206, 5.27], [0.644, 8.982, 5.171], [9.044, 3.403, 3.406], [0.889, 9.115, 2.171], [4.57, 2.875, 4.415], [3.447, 6.923, 7.996], [7.009, 10.235, 10.073], [6.114, 6.756, 8.546], [5.673, 0.841, 7.387], [0.613, 10.284, 7.481], [9.102, 8.815, 9.441], [4.427, 5.814, 3.226], [7.409, 0.322, 5.115], [2.954, 6.028, 0.687], [4.337, 0.455, 3.016], [0.058, 6.166, 3.955], [3.267, 10.047, 7.172], [2.186, 3.378, 10.164], [4.731, 4.255, 9.148], [9.403, 5.463, 1.507], [7.659, 1.334, 2.254], [2.749, 5.756, 5.738], [7.192, 3.857, 7.441], [7.404, 2.965, 10.223], [8.766, 1.277, 8.594], [2.435, 3.825, 3.672], [4.049, 2.983, 1.642], [1.918, 9.387, 9.997]], "Sc": [[10.109, 7.317, 5.49], [7.351, 1.748, 6.974], [0.594, 8.586, 8.777], [2.063, 7.931, 1.075], [2.139, 1.131, 10.122], [6.669, 4.758, 9.284]], "Si": [[1.144, 3.81, 9.001], [10.071, 1.316, 7.595], [7.023, 4.31, 5.867], [4.488, 0.128, 8.193], [4.355, 9.219, 3.344], [9.685, 5.906, 10.312], [4.917, 7.576, 7.812], [0.488, 0.329, 2.123], [2.266, 6.123, 7.228]], "Ta": [[6.862, 8.869, 5.59], [8.081, 1.305, 0.26], [8.902, 5.285, 3.354], [3.898, 4.722, 4.588], [5.732, 6.876, 2.097], [8.387, 1.672, 3.93], [3.87, 4.458, 0.424], [7.338, 8.349, 9.351], [3.314, 2.137, 3.211], [2.106, 10.003, 5.651]]}}, "run_times": ["a learned potential's quench at 7 K/ps in LAMMPS, 4 melts to a run, 4 runs (397 to 403 atoms): 3,892 to 3,955 s each on 4 vCPUs (AMD EPYC).", "a learned potential's quench of 6 small cells in LAMMPS (77 atoms): 203 s on 4 vCPUs (AMD EPYC).", "r²SCAN relaxation, 6 runs (77 atoms): 33 to 168 s each on 16 vCPUs (AMD EPYC, Intel Xeon).", "r²SCAN single point, 6 runs (77 atoms): 6 to 21 s each on 16 vCPUs (AMD EPYC, Intel Xeon).", "HSE06 single point, 6 runs (77 atoms): 34 to 95 s each on 16 vCPUs (AMD EPYC, Intel Xeon)."]}